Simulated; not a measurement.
{"subject": "Diffusion of S in place of Si, with one Si vacancy, along the Σ3 (112)[1-10] symmetric tilt boundary of CoSi2 (fluorite)", "series": ["Vacancies, alone or with a guest, diffusing along the Σ3 (112)[1-10] symmetric tilt boundary of CoSi2 (fluorite), in which the moving element changes", "Diffusion of S in place of Si, with one Si vacancy, along grain boundaries of CoSi2 (fluorite), in which the boundary changes"], "method": "Plane-wave PAW r²SCAN, at a cutoff of 510 eV, with no spin–orbit coupling, zero-point energy, tunnelling or entropy. The periodic cell has 198 sites and one defect, 9.2 Å from its images. Its size is fixed, as are the atoms at its second boundary, 12.1 Å away. The perfect crystal's cell has 96 sites, and meshes that are about as dense. A learned potential proposed the defect's forms and the hops between them, some of several atoms at once, within about 4.5 Å of the boundary. An optimiser of ours then relaxed on r²SCAN's forces the forms that might be lowest, and the forms and saddles of the lowest routes, aiming at 0.03 eV/Å, on 4 k-points and with a Gaussian smearing of 0.25 eV. Those runs had no spin. It passed by those of the host's hops that the potential, corrected by the case's DFT results, put about 0.3 eV or more under their route's top. Hops in which atoms pass from site to site in a ring round the cell, or that take an antisite about half its width from the rest of the defect, were left out. Each relaxed hop was traced from end to end, in steps that move no atom by more than about 1 Å, so a short one may have no points but its ends and its top. No frequencies were calculated. Each energy is a single point on 24 k-points, with a search for lower electronic states, extrapolated from a smearing of 0.15 eV. There the program solves a few k-points and interpolates to the rest, and the search's trials take a coarser mesh. The other methods are such single points on r²SCAN's deciding structures, on 24 k-points, scaled to their own volume of CoSi2: PBEsol (390 eV, lengths × 0.9993) and RPBE (390 eV, lengths × 1.0144). Lengths, charges and moments are r²SCAN's. A route is a chain of hops that carries S on without end, at least partly along the named direction, and its migration barrier is its highest point over that defect's lowest form. A guest and its vacancy or extra atom travel together, within about half the cell's width, so routes on which they part are left out. Of the host's atoms only Si was sent from site to site, so forms and routes with antisites weren't sought, though any that turned up count. They could raise or lower the barrier. Each migration barrier counts from the lowest state in its own cell, so where the boundary binds the mover it can have a higher one than the crystal and still carry more.", "known_errors": "In random cases without a gap, a second search, twice as hard and on another potential, changed the easiest direction's value by 0.03 eV on average (2% of the mean value), and by over 0.1 eV in 4 of 32, and the other direction's by 0.02 eV on average (1% of the mean value), and by over 0.1 eV in 3 of 32. In tests, mostly of metals' grain boundaries, a new search in a cell of about twice the area changed the easiest direction's value by 0.15 eV on average (8% of the mean value), and by over 0.1 eV in 7 of 12, and the other direction's by 0.13 eV on average (6% of the mean value), and by over 0.1 eV in 3 of 11. One ordered boundary or interface at 0 K isn't a real one, which is more disordered and has many routes. ", "lab_check": "Too few measurements could be compared to pass or fail our migration barriers in conducting compounds. The mean error of r²SCAN was 1.56 eV for 3 loosely measured activation energies of guests in films of TiN (205% of their size, with all of ours too high). Such measurements disagree widely, and a film may have open gaps between its grains.", "clean_boundary": {"method": "r²SCAN", "crystal": "fluorite", "sigma": 3, "disorientation_deg": 60.0, "energy_J_m2": 0.712, "excess_volume_A": 0.14, "roomiest_hole_radius_A": 2.33, "roomiest_hole_radius_in_the_bulk_A": 2.3, "repeat_in_coincidence_cells": 1, "found_by": "A search of 869 trials on interatomic potentials, ranked by the learned PET-MAD, varied the grains' slide, the boundary's number of atoms and its repeat, at the crystal's composition. r²SCAN relaxed the lowest candidates, and this is the lowest of those that ended soundly, or the simplest that ties with it."}, "in_the_perfect_crystal": [{"defect": "S in place of Si, with one Si vacancy", "searched": {"PET-MAD": {"starts": 97, "forms": 7, "paths": 15}, "r²SCAN": {"forms": 2, "paths": 2}}, "forms": [{"form": "A", "S": {"neighbours_A": {"Co": [2.19, 2.19, 2.21, 2.21], "Si": [2.73, 2.73, 2.73, 2.73, 2.81]}, "next_atom_beyond_those_A": 3.69, "Voronoi_volume_A3": 13.9, "from_the_nearest_Si_site_A": 0.05, "Bader_charge_e": -0.68}, "emptiest_Si_site_before_it_was_emptied": {"neighbours_A": {"Co": [2.3, 2.3, 2.3, 2.3], "Si": [2.66, 2.66, 2.66, 2.66, 2.66, 2.66]}, "next_atom_beyond_those_A": 3.76, "Voronoi_volume_A3": 13.5}, "nearest_atom_to_that_site_now_A": 2.16, "S_to_that_A": 2.61, "over_the_lowest_form_eV": {"r²SCAN": 0.0}}], "main_hops": [{"hop": 1, "between_forms": ["A", "one that isn't listed"], "atoms_that_move_A": [["Si", 2.75]], "Si_at_the_top": {"neighbours_A": {"Co": [2.13, 2.15]}, "next_atom_beyond_those_A": 2.55, "Voronoi_volume_A3": 15.5, "Bader_charge_e": 0.75}, "top_over_the_lowest_form_eV": {"r²SCAN": 2.04}}, {"hop": 2, "between_forms": ["A", "A"], "atoms_that_move_A": [["S", 2.56]], "S_at_the_top": {"neighbours_A": {"Co": [2.11, 2.11]}, "next_atom_beyond_those_A": 2.46, "Voronoi_volume_A3": 15.0, "Bader_charge_e": -0.64}, "top_over_its_two_ends_eV": {"r²SCAN": [2.08, 2.08]}, "top_over_the_lowest_form_eV": {"r²SCAN": 2.08}}], "lowest_route_in_any_direction": {"hops_in_a_repeat": 6, "repeat_A": 3.76, "highest_hop": 2, "migration_barrier_eV": {"r²SCAN": 2.08, "PBEsol": 1.86, "RPBE": 1.73}}}], "at_the_boundary": [{"defect": "S in place of Si, with one Si vacancy", "searched": {"PET-MAD": {"starts": 675, "forms": 317, "paths": 606}, "r²SCAN": {"forms": 27, "paths": 17, "further_tops_looked_at": 13}}, "forms": [{"form": "A", "S": {"height_A": 0.08, "neighbours_A": {"Co": [2.27, 2.28, 2.3], "Si": [2.35, 2.58]}, "next_atom_beyond_those_A": 2.93, "Voronoi_volume_A3": 16.4, "from_the_nearest_Si_site_A": 0.48, "Bader_charge_e": -0.85}, "emptiest_Si_site_before_it_was_emptied": {"height_A": 1.17, "neighbours_A": {"Co": [2.22, 2.31, 2.34, 2.34], "Si": [2.52, 2.56, 2.56, 2.6]}, "next_atom_beyond_those_A": 3.01, "Voronoi_volume_A3": 13.7}, "nearest_atom_to_that_site_now_A": 1.86, "S_to_that_A": 3.27, "over_the_lowest_form_eV": {"r²SCAN": 0.0}}, {"form": "B", "S": {"height_A": 3.25, "neighbours_A": {"Co": [2.13, 2.16, 2.2, 2.2], "Si": [2.73, 2.73, 2.74, 2.74, 2.76]}, "next_atom_beyond_those_A": 3.64, "Voronoi_volume_A3": 13.4, "from_the_nearest_Si_site_A": 0.02, "Bader_charge_e": -0.67}, "emptiest_Si_site_before_it_was_emptied": {"height_A": 1.17, "neighbours_A": {"Co": [2.22, 2.31, 2.34, 2.34], "Si": [2.52, 2.56, 2.56, 2.6]}, "next_atom_beyond_those_A": 3.01, "Voronoi_volume_A3": 13.7}, "nearest_atom_to_that_site_now_A": 2.06, "S_to_that_A": 2.57, "over_the_lowest_form_eV": {"r²SCAN": 0.06}}, {"form": "C", "S": {"height_A": 0.82, "neighbours_A": {"Co": [2.22, 2.25, 2.27], "Si": [2.33]}, "next_atom_beyond_those_A": 2.58, "Voronoi_volume_A3": 14.6, "from_the_nearest_Si_site_A": 0.17, "Bader_charge_e": -0.83}, "emptiest_Si_site_before_it_was_emptied": {"height_A": 0.15, "neighbours_A": {"Co": [2.31, 2.31, 2.36, 2.36, 2.39], "Si": [2.6, 2.6, 2.62, 2.77]}, "next_atom_beyond_those_A": 3.01, "Voronoi_volume_A3": 13.2}, "nearest_atom_to_that_site_now_A": 2.15, "S_to_that_A": 3.3, "over_the_lowest_form_eV": {"r²SCAN": 0.57}}, {"form": "D", "S": {"height_A": 1.16, "neighbours_A": {"Co": [2.15, 2.2, 2.2, 2.22]}, "next_atom_beyond_those_A": 2.63, "Voronoi_volume_A3": 13.8, "from_the_nearest_Si_site_A": 0.12, "Bader_charge_e": -0.76}, "emptiest_Si_site_before_it_was_emptied": {"height_A": 0.0, "neighbours_A": {"Co": [2.22, 2.25, 2.4], "Si": [2.5, 2.6, 2.6, 2.76, 2.76]}, "next_atom_beyond_those_A": 3.14, "Voronoi_volume_A3": 15.8}, "nearest_atom_to_that_site_now_A": 2.37, "S_to_that_A": 3.5, "over_the_lowest_form_eV": {"r²SCAN": 0.82}}, {"form": "E", "S": {"height_A": 0.08, "neighbours_A": {"Co": [2.25, 2.26, 2.26, 2.3, 2.32]}, "next_atom_beyond_those_A": 2.69, "Voronoi_volume_A3": 13.3, "from_the_nearest_Si_site_A": 0.15, "Bader_charge_e": -0.67}, "emptiest_Si_site_before_it_was_emptied": {"height_A": 0.97, "neighbours_A": {"Co": [2.28, 2.29, 2.29, 2.73], "Si": [2.42, 2.7, 2.72, 2.72, 2.76, 2.76]}, "next_atom_beyond_those_A": 3.43, "Voronoi_volume_A3": 14.1}, "nearest_atom_to_that_site_now_A": 1.92, "S_to_that_A": 3.29, "over_the_lowest_form_eV": {"r²SCAN": 1.0}}, {"form": "F", "S": {"height_A": 0.28, "neighbours_A": {"Co": [2.18, 2.19, 2.24, 2.29], "Si": [2.4, 2.61, 2.65]}, "next_atom_beyond_those_A": 3.04, "Voronoi_volume_A3": 13.3, "from_the_nearest_Si_site_A": 0.59, "Bader_charge_e": -0.77}, "emptiest_Si_site_before_it_was_emptied": {"height_A": 2.21, "neighbours_A": {"Co": [2.27, 2.29, 2.29, 2.34], "Si": [2.57, 2.62, 2.65, 2.65, 2.72, 2.72]}, "next_atom_beyond_those_A": 3.71, "Voronoi_volume_A3": 13.4}, "nearest_atom_to_that_site_now_A": 1.85, "S_to_that_A": 4.04, "over_the_lowest_form_eV": {"r²SCAN": 1.28}}, {"form": "G", "S": {"height_A": 1.24, "neighbours_A": {"Co": [2.11, 2.16, 2.19, 2.19]}, "next_atom_beyond_those_A": 2.6, "Voronoi_volume_A3": 12.6, "from_the_nearest_Si_site_A": 0.07, "Bader_charge_e": -0.77}, "emptiest_Si_site_before_it_was_emptied": {"height_A": 1.38, "neighbours_A": {"Co": [2.24, 2.24, 2.29], "Si": [2.42, 2.59, 2.59, 2.6, 2.6, 2.61]}, "next_atom_beyond_those_A": 3.61, "Voronoi_volume_A3": 13.3}, "nearest_atom_to_that_site_now_A": 1.99, "S_to_that_A": 4.75, "over_the_lowest_form_eV": {"r²SCAN": 1.28}}], "main_hops": [{"hop": 1, "between_forms": ["D", "A"], "atoms_that_move_A": [["S", 3.16]], "S_at_the_top": {"height_A": 0.66, "neighbours_A": {"Si": [2.11], "Co": [2.16]}, "next_atom_beyond_those_A": 2.74, "Voronoi_volume_A3": 18.3, "Bader_charge_e": -0.96}, "top_over_its_two_ends_eV": {"r²SCAN": [0.62, 1.44]}, "top_over_the_lowest_form_eV": {"r²SCAN": 1.44}}, {"hop": 2, "between_forms": ["D", "G"], "atoms_that_move_A": [["Si", 2.11]], "Si_at_the_top": {"height_A": 0.56, "neighbours_A": {"Co": [2.2], "Si": [2.33, 2.45]}, "next_atom_beyond_those_A": 2.71, "Voronoi_volume_A3": 17.7, "Bader_charge_e": 0.28}, "top_over_its_two_ends_eV": {"r²SCAN": [0.76, 0.3]}, "top_over_the_lowest_form_eV": {"r²SCAN": 1.58}}, {"hop": 3, "between_forms": ["E", "C"], "atoms_that_move_A": [["S", 3.16]], "S_at_the_top": {"height_A": 0.26, "neighbours_A": {"Co": [2.12, 2.18, 2.38], "Si": [2.29]}, "next_atom_beyond_those_A": 2.64, "Voronoi_volume_A3": 14.1, "Bader_charge_e": -0.82}, "top_over_its_two_ends_eV": {"r²SCAN": [1.17, 1.6]}, "top_over_the_lowest_form_eV": {"r²SCAN": 2.17}}, {"hop": 4, "between_forms": ["C", "one that isn't listed"], "atoms_that_move_A": [["Si", 3.24]], "Si_at_the_top": {"height_A": 0.25, "neighbours_A": {"Co": [2.16, 2.29, 2.32], "Si": [2.3]}, "next_atom_beyond_those_A": 2.63, "Voronoi_volume_A3": 14.5, "Bader_charge_e": 0.44}, "top_over_the_lowest_form_eV": {"r²SCAN": 2.3}}, {"hop": 5, "between_forms": ["E", "F"], "atoms_that_move_A": [["Si", 2.75]], "Si_at_the_top": {"height_A": 1.05, "neighbours_A": {"Co": [2.17, 2.2]}, "next_atom_beyond_those_A": 2.48, "Voronoi_volume_A3": 16.1, "Bader_charge_e": 0.56}, "top_over_its_two_ends_eV": {"r²SCAN": [1.42, 1.15]}, "top_over_the_lowest_form_eV": {"r²SCAN": 2.42}}], "lowest_route_along_[1-10]": {"hops_in_a_repeat": 8, "repeat_A": {"[1-10]": 3.76, "[11-1]": 0.0}, "highest_hop": 2, "migration_barrier_eV": {"r²SCAN": 1.58, "PBEsol": 1.45, "RPBE": 1.44}}, "lowest_route_along_[11-1]": {"hops_in_a_repeat": 16, "repeat_A": {"[1-10]": 0.0, "[11-1]": 9.21}, "highest_hop": 5, "migration_barrier_eV": {"r²SCAN": 2.42, "PBEsol": 2.24, "RPBE": 2.19}}}], "result": {"in the perfect crystal": {"migration_barrier_eV": {"r²SCAN": 2.08, "PBEsol": 1.86, "RPBE": 1.73}}, "along [1-10]": {"migration_barrier_eV": {"r²SCAN": 1.58, "PBEsol": 1.45, "RPBE": 1.44}}, "along [11-1]": {"migration_barrier_eV": {"r²SCAN": 2.42, "PBEsol": 2.24, "RPBE": 2.19}}, "segregation_energy_eV_negative_if_bound": {"r²SCAN": -0.9, "PBEsol": -0.93, "RPBE": -0.86}, "easiest_top_over_the_lowest_state_in_the_perfect_crystal_eV": {"r²SCAN": 0.68, "PBEsol": 0.51, "RPBE": 0.58}, "easiest_direction_less_the_perfect_crystal_eV": {"r²SCAN": -0.5, "PBEsol": -0.42, "RPBE": -0.29}, "agreement": "The methods agree on the sign. In r²SCAN, PBEsol and RPBE the migration barrier is lower along the boundary. They span 0.21 eV, or 42% of the largest.", "with_the_segregation_energy_counted": {"about": "That difference plus the segregation energy is the change in the activation energy of the flux that this defect carries, while it's dilute and in equilibrium with the perfect crystal. A strongly bound one soon fills its sites, and then gains less. Another defect may carry more.", "easiest_direction_less_the_perfect_crystal_eV": {"r²SCAN": -1.4, "PBEsol": -1.35, "RPBE": -1.15}, "agreement": "The methods agree on the sign. In r²SCAN, PBEsol and RPBE that flux has a lower activation energy along the boundary. They span 0.25 eV, or 18% of the largest."}, "log10_rates": {"about": "The common logarithm of (kT/h) exp(−E/kT), per second, with that migration barrier as E. The prefactor is assumed, and entropies and correlation are left out, so it may be off by a few powers of ten. It's for a defect that is already there.", "at_100_C": {"easiest direction": {"r²SCAN": -8.4, "PBEsol": -6.7, "RPBE": -6.6, "spread": 1.8}, "perfect crystal": {"r²SCAN": -15.2, "PBEsol": -12.2, "RPBE": -10.5, "spread": 4.7}}, "at_400_C": {"easiest direction": {"r²SCAN": 1.3, "PBEsol": 2.3, "RPBE": 2.4, "spread": 1.1}, "perfect crystal": {"r²SCAN": -2.4, "PBEsol": -0.8, "RPBE": 0.2, "spread": 2.6}}}}, "structures": {"of": "S in place of Si, with one Si vacancy, at the boundary, relaxed in r²SCAN", "cell_A": [[11.276, 0.0, 0.0], [0.0, 9.2068, 0.0], [0.0, 0.0, 24.1439]], "boundary_at_z_A": 12.07, "symbols": "Co Co Co Co Co Co Co Co Co Si Si Si Si Si Si Si Si Si Si Si Si Si Si Si Si Si Si Co Co Co Co Co Co Co Co Co Co Co Co Co Co Co Co Co Co Co Co Co Co Co Co Co Co Co Co Co Co Co Co Co Co Co Co Co Co Co Co Co Co Co Co Co Co Co Co Co Co Co Co Co Co Co Co Co Si Si Si Si Si Si Si Si Si Si Si Si Si Si Si Si Si Si Si Si Si Si Si Si Si Si Si Si Si Si Si Si Si Si Si Si Si Si Si Si Si Si Si Si Si Si Si Si Si Si Si Si Si Si Si Si Si Si Si Si Si Si Si Si Si Si Si Si Si Si Si Si Si Si Si Si Si Si Si Si Si Si Si Si Si Si Si Si Si Si Si Si Si Si Si Si Si Si Si Si Si Si Si Si Si Si Si Si Si Si Si Si S", "lowest_form_A": [[0.94, 4.94, 1.14], [0.94, 4.34, 22.95], [2.82, 7.7, 24.0], [4.7, 4.94, 1.14], [4.7, 4.34, 22.95], [6.58, 7.7, 24.0], [8.46, 4.94, 1.14], [8.46, 4.34, 22.95], [10.34, 7.7, 24.0], [0.94, 2.66, 0.97], [0.94, 7.25, 1.17], [0.94, 2.05, 22.77], [0.94, 6.71, 22.86], [2.82, 5.31, 23.99], [2.82, 0.88, 24.14], [4.7, 2.66, 0.97], [4.7, 7.25, 1.17], [4.7, 2.05, 22.77], [4.7, 6.71, 22.86], [6.58, 5.31, 23.99], [6.58, 0.88, 24.14], [8.46, 2.66, 0.97], [8.46, 7.25, 1.17], [8.46, 2.05, 22.77], [8.46, 6.71, 22.86], [10.34, 5.31, 23.99], [10.34, 0.88, 24.14], [2.82, 1.85, 2.01], [0.94, 8.04, 3.25], [2.82, 4.93, 4.36], [0.95, 1.86, 5.38], [2.81, 8.0, 6.54], [0.94, 4.91, 7.62], [2.84, 1.86, 8.7], [0.9, 7.96, 9.83], [2.78, 4.92, 10.95], [1.07, 1.54, 12.0], [2.84, 3.82, 13.19], [1.0, 7.33, 13.93], [2.83, 1.25, 15.18], [0.93, 4.31, 16.4], [2.81, 7.37, 17.36], [0.96, 1.21, 18.56], [2.82, 4.27, 19.67], [0.94, 7.33, 20.67], [2.82, 1.18, 21.91], [6.58, 1.85, 2.01], [4.7, 8.04, 3.25], [6.58, 4.92, 4.36], [4.7, 1.86, 5.38], [6.57, 7.99, 6.52], [4.69, 4.92, 7.63], [6.58, 1.83, 8.68], [4.68, 7.98, 9.82], [6.6, 4.86, 10.88], [4.73, 1.7, 12.07], [6.5, 4.18, 13.22], [4.64, 7.3, 14.0], [6.59, 1.11, 15.34], [4.69, 4.29, 16.43], [6.57, 7.33, 17.4], [4.68, 1.2, 18.57], [6.58, 4.25, 19.67], [4.7, 7.33, 20.67], [6.58, 1.17, 21.91], [10.34, 1.85, 2.01], [8.46, 8.04, 3.25], [10.34, 4.92, 4.36], [8.46, 1.85, 5.37], [10.34, 7.99, 6.52], [8.46, 4.91, 7.6], [10.34, 1.83, 8.65], [8.44, 7.97, 9.81], [10.33, 4.79, 10.89], [8.52, 1.49, 11.99], [10.3, 4.24, 13.25], [8.43, 7.32, 14.06], [10.32, 1.13, 15.35], [8.44, 4.26, 16.42], [10.35, 7.34, 17.37], [8.46, 1.19, 18.6], [10.33, 4.26, 19.66], [8.46, 7.32, 20.67], [10.34, 1.18, 21.9], [2.82, 8.72, 2.1], [2.82, 4.17, 2.22], [0.94, 1.12, 3.21], [0.94, 5.7, 3.28], [2.82, 2.61, 4.27], [2.82, 7.24, 4.36], [0.94, 8.76, 5.43], [0.94, 4.16, 5.44], [2.82, 1.1, 6.5], [2.82, 5.69, 6.53], [0.95, 2.61, 7.57], [0.94, 7.22, 7.63], [2.81, 8.76, 8.68], [2.81, 4.15, 8.73], [0.95, 1.07, 9.7], [0.92, 5.61, 9.78], [2.83, 7.16, 10.73], [2.85, 2.53, 10.91], [0.9, 3.85, 11.94], [2.84, 6.16, 13.04], [0.93, 0.48, 14.24], [0.96, 4.98, 14.24], [2.83, 8.14, 15.19], [2.82, 3.5, 15.41], [0.95, 6.61, 16.24], [0.94, 1.98, 16.4], [2.82, 0.47, 17.38], [2.81, 5.06, 17.49], [0.94, 8.11, 18.49], [0.94, 3.52, 18.56], [2.82, 6.58, 19.56], [2.82, 1.97, 19.68], [0.95, 0.44, 20.71], [0.94, 5.04, 20.73], [2.82, 8.1, 21.71], [2.82, 3.58, 21.83], [6.58, 8.72, 2.1], [6.58, 4.17, 2.22], [4.7, 1.12, 3.21], [4.7, 5.7, 3.27], [6.58, 2.61, 4.27], [6.58, 7.23, 4.35], [4.69, 8.76, 5.43], [4.7, 4.16, 5.44], [6.58, 1.09, 6.49], [6.57, 5.68, 6.53], [4.7, 2.61, 7.58], [4.7, 7.22, 7.6], [6.56, 8.74, 8.67], [6.58, 4.13, 8.69], [4.7, 1.07, 9.81], [4.7, 5.62, 9.78], [6.57, 7.15, 10.71], [6.6, 2.48, 10.85], [4.69, 4.01, 11.82], [4.7, 8.48, 12.01], [6.56, 6.48, 13.03], [6.67, 1.88, 13.28], [4.7, 0.46, 14.16], [4.66, 4.97, 14.29], [6.53, 8.04, 15.21], [6.57, 3.46, 15.36], [4.69, 6.59, 16.29], [4.7, 1.96, 16.4], [6.58, 0.42, 17.51], [6.58, 5.03, 17.49], [4.68, 8.1, 18.5], [4.7, 3.5, 18.58], [6.58, 6.56, 19.59], [6.56, 1.96, 19.68], [4.69, 0.43, 20.71], [4.7, 5.04, 20.74], [6.58, 8.1, 21.71], [6.58, 3.57, 21.83], [10.34, 8.72, 2.1], [10.34, 4.17, 2.21], [8.46, 1.12, 3.2], [8.46, 5.7, 3.27], [10.34, 2.61, 4.27], [10.33, 7.23, 4.35], [8.46, 8.76, 5.43], [8.46, 4.15, 5.43], [10.34, 1.09, 6.47], [10.34, 5.68, 6.53], [8.45, 2.6, 7.56], [8.45, 7.21, 7.6], [10.33, 8.74, 8.67], [10.33, 4.12, 8.68], [8.46, 1.05, 9.71], [8.47, 5.6, 9.76], [10.3, 7.09, 10.7], [10.38, 2.42, 10.83], [8.45, 3.87, 11.93], [8.47, 8.34, 12.04], [10.31, 6.5, 13.04], [10.4, 1.93, 13.27], [8.48, 0.44, 14.18], [8.41, 5.01, 14.26], [10.37, 8.05, 15.18], [10.32, 3.48, 15.36], [8.45, 6.58, 16.31], [8.45, 1.95, 16.43], [10.34, 0.43, 17.52], [10.32, 5.04, 17.48], [8.46, 8.09, 18.5], [8.45, 3.49, 18.58], [10.34, 6.57, 19.57], [10.35, 1.96, 19.68], [8.46, 0.43, 20.73], [8.46, 5.04, 20.74], [10.34, 8.1, 21.71], [10.34, 3.58, 21.83], [1.38, 8.5, 12.0]], "top_of_the_easiest_route_A": [[0.94, 4.94, 1.14], [0.94, 4.34, 22.95], [2.82, 7.7, 24.0], [4.7, 4.94, 1.14], [4.7, 4.34, 22.95], [6.58, 7.7, 24.0], [8.46, 4.94, 1.14], [8.46, 4.34, 22.95], [10.34, 7.7, 24.0], [0.94, 2.66, 0.97], [0.94, 7.25, 1.17], [0.94, 2.05, 22.77], [0.94, 6.71, 22.86], [2.82, 5.31, 23.99], [2.82, 0.88, 24.14], [4.7, 2.66, 0.97], [4.7, 7.25, 1.17], [4.7, 2.05, 22.77], [4.7, 6.71, 22.86], [6.58, 5.31, 23.99], [6.58, 0.88, 24.14], [8.46, 2.66, 0.97], [8.46, 7.25, 1.17], [8.46, 2.05, 22.77], [8.46, 6.71, 22.86], [10.34, 5.31, 23.99], [10.34, 0.88, 24.14], [2.82, 1.86, 2.0], [0.93, 8.07, 3.25], [2.81, 4.96, 4.34], [0.93, 1.92, 5.37], [2.8, 8.07, 6.48], [0.92, 5.01, 7.59], [2.81, 1.99, 8.66], [0.92, 8.09, 9.71], [2.83, 5.2, 10.89], [0.98, 2.11, 11.99], [2.82, 3.92, 13.13], [1.03, 7.26, 14.02], [2.84, 1.08, 15.25], [0.96, 4.19, 16.38], [2.83, 7.26, 17.41], [0.96, 1.15, 18.57], [2.83, 4.21, 19.67], [0.95, 7.3, 20.68], [2.82, 1.16, 21.91], [6.58, 1.86, 2.0], [4.69, 8.07, 3.25], [6.57, 4.97, 4.34], [4.69, 1.92, 5.37], [6.55, 8.06, 6.54], [4.7, 5.0, 7.58], [6.52, 1.91, 8.68], [4.64, 8.05, 9.82], [6.66, 4.92, 10.86], [4.61, 1.89, 12.06], [6.49, 4.13, 13.16], [4.71, 7.27, 14.06], [6.62, 1.08, 15.33], [4.71, 4.2, 16.4], [6.6, 7.26, 17.42], [4.7, 1.14, 18.58], [6.59, 4.21, 19.66], [4.71, 7.3, 20.68], [6.58, 1.16, 21.91], [10.33, 1.86, 2.01], [8.44, 8.07, 3.25], [10.33, 4.96, 4.35], [8.44, 1.92, 5.38], [10.3, 8.07, 6.51], [8.44, 5.02, 7.58], [10.32, 1.94, 8.65], [8.4, 8.14, 9.88], [10.23, 4.96, 10.84], [8.46, 1.4, 11.92], [10.45, 4.12, 13.13], [8.48, 7.24, 14.08], [10.34, 1.07, 15.33], [8.48, 4.2, 16.37], [10.36, 7.26, 17.4], [8.47, 1.15, 18.6], [10.35, 4.21, 19.66], [8.47, 7.3, 20.68], [10.34, 1.16, 21.91], [2.81, 8.73, 2.09], [2.82, 4.18, 2.21], [0.93, 1.15, 3.21], [0.93, 5.73, 3.26], [2.81, 2.65, 4.26], [2.81, 7.27, 4.34], [0.91, 8.83, 5.41], [0.93, 4.22, 5.42], [2.8, 1.17, 6.49], [2.81, 5.77, 6.5], [0.92, 2.7, 7.57], [0.92, 7.32, 7.56], [2.79, 8.88, 8.64], [2.81, 4.31, 8.67], [0.94, 1.18, 9.82], [0.9, 5.79, 9.71], [2.12, 7.74, 11.51], [2.81, 2.82, 10.72], [0.94, 4.29, 11.7], [2.9, 6.23, 13.11], [0.88, 0.29, 14.18], [0.99, 4.95, 14.26], [2.84, 7.99, 15.26], [2.84, 3.42, 15.39], [0.96, 6.51, 16.29], [0.95, 1.87, 16.39], [2.83, 0.37, 17.45], [2.83, 4.97, 17.49], [0.96, 8.05, 18.5], [0.95, 3.45, 18.56], [2.83, 6.52, 19.6], [2.83, 1.92, 19.67], [0.95, 0.41, 20.72], [0.94, 5.01, 20.73], [2.82, 8.08, 21.71], [2.82, 3.56, 21.83], [6.57, 8.73, 2.09], [6.58, 4.19, 2.21], [4.69, 1.15, 3.2], [4.69, 5.73, 3.26], [6.56, 2.65, 4.26], [6.57, 7.28, 4.36], [4.69, 8.82, 5.41], [4.69, 4.22, 5.42], [6.56, 1.16, 6.48], [6.56, 5.76, 6.5], [4.68, 2.7, 7.55], [4.65, 7.3, 7.6], [6.5, 8.83, 8.69], [6.57, 4.22, 8.67], [4.63, 1.15, 9.82], [4.74, 5.74, 9.72], [6.51, 7.23, 10.75], [6.55, 2.54, 10.85], [4.69, 4.21, 11.74], [4.4, 8.46, 12.04], [6.6, 6.43, 13.04], [6.64, 1.84, 13.25], [4.8, 0.34, 14.25], [4.7, 4.94, 14.28], [6.61, 7.98, 15.25], [6.6, 3.41, 15.32], [4.72, 6.52, 16.33], [4.72, 1.88, 16.41], [6.6, 0.36, 17.5], [6.6, 4.96, 17.47], [4.71, 8.05, 18.5], [4.71, 3.45, 18.58], [6.59, 6.51, 19.6], [6.58, 1.92, 19.67], [4.7, 0.41, 20.73], [4.71, 5.0, 20.73], [6.59, 8.08, 21.71], [6.58, 3.56, 21.83], [10.33, 8.73, 2.09], [10.34, 4.18, 2.21], [8.45, 1.15, 3.21], [8.45, 5.73, 3.26], [10.32, 2.65, 4.26], [10.32, 7.28, 4.35], [8.43, 8.82, 5.42], [8.45, 4.22, 5.42], [10.32, 1.16, 6.47], [10.32, 5.77, 6.5], [8.42, 2.7, 7.55], [8.43, 7.32, 7.63], [10.31, 8.85, 8.66], [10.32, 4.24, 8.66], [8.44, 1.18, 9.64], [8.44, 5.78, 9.71], [10.37, 7.27, 10.72], [10.32, 2.58, 10.82], [8.46, 3.82, 11.95], [8.47, 8.27, 12.11], [10.37, 6.46, 13.01], [10.32, 1.8, 13.22], [8.48, 0.37, 14.2], [8.49, 4.92, 14.22], [10.38, 7.96, 15.22], [10.35, 3.4, 15.3], [8.48, 6.5, 16.32], [8.48, 1.89, 16.43], [10.35, 0.36, 17.5], [10.35, 4.96, 17.47], [8.48, 8.04, 18.5], [8.47, 3.45, 18.56], [10.35, 6.52, 19.59], [10.35, 1.92, 19.67], [8.46, 0.4, 20.74], [8.47, 5.0, 20.73], [10.34, 8.08, 21.71], [10.34, 3.56, 21.83], [2.74, 1.74, 13.21]]}, "run_times": ["search for forms and paths on the learned potential PET-MAD (197 atoms): 11,315 s on 16 vCPUs (AMD EPYC).", "r²SCAN relaxations of forms, paths and saddles in the DFT code, 12 runs (197 atoms): 18 to 193 s each on one H100.", "force constants on the learned potential PET-MAD, from which DFT's optimiser starts, 10 runs (197 atoms): 77 to 558 s each on 8 vCPUs (AMD EPYC, Intel Xeon).", "search for forms and paths on the learned potential PET-MAD, 10 runs (95 to 197 atoms): 4 to 919 s each on 8 vCPUs (AMD EPYC, Intel Xeon).", "r²SCAN single point, with a search for lower electronic states, in the DFT code, 13 runs (197 to 198 atoms): 42 to 72 s each on one H100.", "PBEsol stresses of the perfect crystal, for its lattice, in the DFT code (3 atoms): 6 s on 16 vCPUs (AMD EPYC).", "PBEsol single point, with a search for lower electronic states, in the DFT code, 3 runs (197 atoms): 23 to 27 s each on one H100.", "RPBE stresses of the perfect crystal, for its lattice, in the DFT code (3 atoms): 6 s on 16 vCPUs (AMD EPYC).", "RPBE single point, with a search for lower electronic states, in the DFT code, 3 runs (197 atoms): 24 to 30 s each on one H100.", "PBEsol single point, with a search for lower electronic states, in the DFT code (198 atoms): 27 s on one H200.", "RPBE single point, with a search for lower electronic states, in the DFT code (198 atoms): 28 s on one H200.", "r²SCAN relaxations of forms, paths and saddles in the DFT code, 4 runs (95 atoms): 262 to 724 s each on 8 vCPUs (AMD EPYC, Intel Xeon).", "r²SCAN single point, with a search for lower electronic states, in the DFT code, 4 runs (95 to 96 atoms): 340 to 771 s each on 8 vCPUs (AMD EPYC, AMD EPYC 9755, Intel Xeon).", "PBEsol single point, with a search for lower electronic states, in the DFT code, 4 runs (95 to 96 atoms): 149 to 298 s each on 8 vCPUs (AMD EPYC, Intel Xeon).", "RPBE single point, with a search for lower electronic states, in the DFT code, 4 runs (95 to 96 atoms): 137 to 380 s each on 8 vCPUs (AMD EPYC, Intel Xeon)."]}